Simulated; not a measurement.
{"formula": "Bi(SO4)F", "space_group": "Pnma", "property": "band gap", "method": {"name": "HSE06, without phonons or spin–orbit coupling, but for the values that name the coupling", "program": "dft", "known_error": "In our tests on 56 compounds of Tl, Pb or Bi, HSE06 without spin–orbit coupling missed the measured gap by 0.5 eV on average, and was usually too wide."}, "notes": ["HSE06's band edges were sought on its k-mesh, at points where the ground state's bands lie at or near their edges, and where its own levels pointed to a narrower gap. So a place that symmetry doesn't fix is usually taken from those bands, and is only rough.", "The change that spin–orbit coupling makes to the gap is from HSE06 made self-consistent with it.", "In our tests on 16 gaps under 4 eV, HSE06 with the coupling was 0.2 eV narrower than measured on average, and it can be 1 eV narrower in an ionic crystal.", "Coordinates of k are in the reciprocal axes of the conventional cell."], "caution": "The crystal's structure or ground state is in some doubt; see the notes after the results.", "structure": {"cell": {"a": 8.633, "b": 7.091, "c": 6.587}, "sites": [["Bi", "4c", 0.0591, 0.25, 0.1649], ["S", "4c", 0.4103, 0.25, 0.8173], ["O", "4c", 0.0216, 0.25, 0.5133], ["O", "4c", 0.25, 0.25, 0.8844], ["O", "8d", 0.058, 0.5841, 0.1832], ["F", "4c", 0.2913, 0.25, 0.3046]], "relaxed_in": "r²SCAN", "starting_structure": "a guess, made by putting other elements into another crystal's structure, and relaxing or resizing it with learned potentials"}, "values": {"band_gap_eV": 5.71, "gap_type": "indirect", "valence_top_at": "near k = (0, 0.48, 0)", "conduction_bottom_at": "near k = (0.21, 0.44, 0.47)", "least_direct_gap_eV": 5.75, "least_direct_gap_at": "near k = (0, 0.48, 0)", "band_gap_with_spin_orbit_eV": 4.33, "gap_type_with_spin_orbit": "indirect, but nearly direct", "least_direct_gap_with_spin_orbit_eV": 4.36}, "ground_state": {"method": "r²SCAN", "program": "dft", "energy_above_hull_meV_per_atom": 4, "band_gap_eV": 4.87, "band_gap_with_spin_orbit_eV": 3.53, "magnetic_order": "none"}, "notes_on_the_results": {"notes": ["The remaining notes are on the crystal's structure and ground state.", "Learned potentials relaxed some other structures of this formula and put them higher, and DFT didn't calculate them, so one may still be lower."]}, "run_times": {"this_property": ["HSE06 single point with band energies, 2 runs (28 atoms): 20 s (12 k-points, bands at 3 k-points) and 40 s (3×3×3 k-mesh, bands at 10 k-points) on 16 vCPUs (AMD EPYC).", "HSE06+SOC single point with band energies (28 atoms, 12 k-points, bands at 3 k-points): 99 s on 32 vCPUs (AMD EPYC).", "Together these used 69 vCPU-minutes."]}}